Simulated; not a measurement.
{"formula": "FrCr5Te8", "space_group": "C2/m", "property": "orbital make-up of the electronic states", "method": {"name": "r²SCAN+rVV10, with Löwdin's projections of the states", "program": "our DFT code", "known_error": "In our tests on 61 crystals, our DFT code and VASP agreed within 0.05 eV on a centre and 1 point on a share nine times in ten, but another choice of orbitals often changes a share by 10 to 60% of itself, and typically moves a centre by 0.1 eV, or by 0.3 for an early metal's d and 0.7 for a metal's p."}, "notes": ["Our DFT code projects the states on free atoms' orbitals, made orthogonal by Löwdin's method, and our own script averages over energy, so counts and shares are approximate.", "A shell's centre is the mean energy of the middle 80% of its filled states, over all its element's atoms, and its marks are the means around their 10% and 90% points. Its count includes its share of the bonds, so a formally empty shell has one too.", "Energies are from the Fermi level, and states are counted down to −17 eV. A shell may have gaps between its marks, so its centre is a mean and needn't be a level. Weight in a distant band can pull a mark far out, and the centre too.", "Densities of states are of both spins, and are converged to about 5%, except beside narrow peaks and in dips. Those at the Fermi level are averaged over about 0.1 eV, so beside a steep edge they take in its tail.", "The empty d shell of Fr isn't projected on, though those of Ca, Sr and Ba are. So the other atoms' figures take in part of that weight, and can read up to about a fifth higher than they would beside one of those three.", "The rest of the states lies in shells that aren't named, such as most elements' outer s, or in no orbital, as between the atoms. Most metals' empty p shells aren't projected on, so their neighbours' counts and shares take in part of that weight.", "These states are calculated without spin–orbit coupling, which would split Te 5p.", "The remaining notes are on the crystal's structure and ground state.", "Nearly all the compounds of Fr from which the hull is built are copies of like elements' compounds, so a missing competing phase is likelier than usual.", "r²SCAN+rVV10 can give a metal moments that are too large, or that the real one lacks, and can choose the wrong order.", "r²SCAN's large moments on Cr made several metals' volumes over 5% too large in our tests."], "structure": {"cell": {"a": 20.507, "b": 3.999, "c": 9.754, "beta": 104.16}, "sites": [["Fr", "2a", 0, 0, 0], ["Cr", "2d", 0, 0.5, 0.5], ["Cr", "4i", 0.1604, 0, 0.4867], ["Cr", "4i", 0.2041, 0, 0.8315], ["Te", "4i", 0.0736, 0, 0.6575], ["Te", "4i", 0.2604, 0, 0.3413], ["Te", "4i", 0.3286, 0, 0.0082], ["Te", "4i", 0.4102, 0, 0.6661]], "relaxed_in": "r²SCAN+rVV10", "starting_structure": "a guess, made by putting other elements into another crystal's structure, with its cell estimated from like compounds, by learned potentials and a fit to DFT's volumes"}, "values": {"filled_shells": {"Cr 3d": {"electrons_per_atom": 4.9, "centre_eV": -2.36, "lower_mark_eV": -4.3, "upper_mark_eV": -1.3}, "Te 5s": {"electrons_per_atom": 1.8, "centre_eV": -11.34, "lower_mark_eV": -12.2, "upper_mark_eV": -8.9}, "Te 5p": {"electrons_per_atom": 4.5, "centre_eV": -2.92, "lower_mark_eV": -4.9, "upper_mark_eV": -1.1}}, "states_at_the_fermi_level_per_eV_per_atom": 0.2, "mean_states_per_eV_per_atom_in_ranges_from_the_fermi_level": {"−1.5 to 0 eV": 0.48, "−0.3 to 0 eV": 0.19, "0 to 0.3 eV": 0.21, "0 to 1.5 eV": 0.39}, "shares_at_the_fermi_level_percent": {"Te 5p": 58, "Cr 3d": 35, "Te 5s": 3, "the rest": 4}, "states_at_the_fermi_level_per_eV_per_atom_of_its_element": {"Cr 3d": 0.2, "Te 5s": 0.01, "Te 5p": 0.21}}, "ground_state": {"method": "r²SCAN+rVV10", "program": "our DFT code", "energy_above_hull_meV_per_atom": 0, "magnetic_order": "ferromagnetic"}, "notes_on_the_results": {"notes": ["Within 1.5 eV of the Fermi level the density of states, per eV and atom and averaged over about 0.1 eV, is highest (1.20) at the lower end of that range. Within 1.5 eV of the Fermi level it is lowest (0.18) at −0.20 eV."]}, "run_times": {"this_property": ["Our DFT code, r²SCAN+rVV10 single point with density of states (14 atoms, 324 k-points, 2,023-point k-mesh for the density of states, spin-polarised): 8.2 min on 16 vCPUs (Intel Xeon)."]}}